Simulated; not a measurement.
{"formula": "YScI6", "space_group": "C2", "property": "Bader charges", "method": {"name": "r²SCAN+rVV10, with Bader's analysis of the density", "program": "our DFT code", "known_error": "In our tests on over 100 crystals, our DFT code's and VASP's mean charges of an element differed by 0.01 e in the median, and by about 0.3 e at most, in perchlorates, where our DFT code's match a calculation with all the electrons."}, "notes": ["A Bader charge is not an oxidation state: in a salt it's usually smaller, and in an alloy it also counts how the atoms share the space.", "Our own script averages the atoms' charges, and gives any maximum of the density on a bond between two like atoms of a non-metal or metalloid to those atoms.", "The values leave out spin–orbit coupling.", "The remaining notes are on the crystal's structure and ground state.", "The gap of a halide in r²SCAN+rVV10 is typically 25 to 35% too narrow, by our tests.", "With spin–orbit coupling a gap in r²SCAN+rVV10 is usually too narrow, so it needn't be nearer the real one than the gap without."], "values": {"mean_charges_e": {"Y": 1.97, "Sc": 1.81, "I": -0.63}, "mean_basin_volumes_Å3": {"Y": 15.7, "Sc": 11.4, "I": 49.0}}, "structure": {"cell": {"a": 7.346, "b": 12.72, "c": 7.336, "beta": 109.39}, "sites": [["Y", "2a", 0, 0, 0], ["Sc", "2a", 0, 0.333, 0], ["I", "4c", 0.2369, 0.1729, 0.2494], ["I", "4c", 0.2378, 0.3343, 0.7556], ["I", "4c", 0.2433, 0.4912, 0.2467]], "relaxed_in": "r²SCAN+rVV10", "starting_structure": "a guess, made by putting other elements into another crystal's structure, and relaxing or resizing it with learned potentials"}, "ground_state": {"method": "r²SCAN+rVV10", "program": "our DFT code", "energy_above_hull_meV_per_atom": 7, "magnetic_order": "none"}, "run_times": {"this_property": ["Our DFT code, r²SCAN+rVV10 single point with Bader charges (8 atoms, 5×5×5 k-mesh): 49 s on 4 vCPUs (Intel Xeon)."]}}